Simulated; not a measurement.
{"reaction": "Ir(acac)(CO) + Si2H6 → Ir(SiH3)2(acac)(CO)", "what": "Oxidative addition in the gas: the metal inserts into the Si–SiH3 bond of Si2H6.", "abbreviations": {"acac": "acetylacetonate, C5H7O2"}, "about": "One reaction of two uncharged molecules in the gas. The first is a precursor for atomic layer or chemical vapour deposition, a fragment of one or the product of its earlier exchanges, and the other a co-reactant, etchant, by-product or radical that it may meet. Such reactions run where doses overlap, and are only analogues of those on a surface. The reaction was listed by rule, so the same pair may react faster in another way, and its molecules may never have been made. Each is taken as a monomer, though some, such as BH3 and many of Al's, dimerise. Formulas show which atoms are joined, and no multiple bonds.", "method": {"program": "PySCF 2.15.1, in Gaussian basis sets with density fitting. Elements beyond Kr have scalar-relativistic core potentials, and lighter ones no relativity.", "search": "The learned potential OrbMol-v2 searched each molecule's shapes, conformers and spins. It sought the path from random guesses with the bonds half made, and by drawing the free molecules together, and followed each saddle down on both sides. Isomers of one complex are taken to interconvert freely.", "structures": "The lowest few forms of each molecule and the lowest path's saddles were relaxed in ωB97X-D3(BJ), in def2-TZVP with def2-SVP on C and H. So were that path's intermediates, and the reactants' complex and the deepest one where the potential binds them by over 34 kJ/mol, in one whole spin. That functional also gave the harmonic vibrations (by finite differences), the dipoles, the Mayer bond orders and the Hirshfeld charges, whose free atoms are spherical, spin-restricted Hartree–Fock ones.", "energies": "Single points on those structures in def2-TZVPD, with no counterpoise correction. ωB97M-V is the main method, and each molecule has the spin that is lowest in it. Open shells are unrestricted, and so is a singlet saddle, pair's complex or molecule with a partly filled d shell, where ωB97X-D3(BJ) finds that lower. Those states were tested for stability only in that functional, from which the others start. The d⁰ molecules of Cr, Ru and Os were tested too, unless a doubt says otherwise, but are taken as open shells only where all four functionals prefer that by 8 kJ/mol or more, since exact exchange favours it. Other singlet molecules are restricted and untested. r²SCAN has no exact exchange, and usually puts barriers too low. Spin–orbit coupling is left out, but for the levels of free O, OH and halogen atoms, which are from separate first-order PBE0 runs in our DFT code.", "thermal_terms": "Ideal gases at 1 bar, of rigid rotors with unscaled harmonic vibrations, each in one conformer. The entropy of modes under about 100 cm⁻¹ is damped by Grimme's formula. All the methods share these terms."}, "known_errors": ["Against measurements on small molecules, ωB97M-V missed three of our five marks. Its reaction enthalpies are off by 7 kJ/mol on average (8%) in 27 cases with no transition metal, which passed, and by 20 (24%) in 14 with one, which missed. Its 16 rates of abstraction are off threefold on average, which passed. Its 12 other rates are off twentyfold, and their changes between like cases by 106%, which missed. The worst are its only two of transition metals: Ti(NMe2)4 with NH3 is ten million times too slow, for no known reason, and Fe(CO)4 with H2, which changes spin, 20,000 times too fast. Its 20 activation energies are off by 7 kJ/mol (42%), which missed. In that order CCSD(T), which lacks that Ti case, is off by 6%, 16%, elevenfold, eightfold and 21%. Four more cases have no calculated rate. Nearly all the rates are of silanes and germanes, and none is of Mo, W, Ru, Rh or Ir, nor of an exchange between centres, a silylation, an addition to an oxo or a transfer of O.", "In 47 random cases with a rate, most of them small, a separate search from other random starts gave one over ten times higher in 1 (2%), by 300,000 times, and over ten times lower in 2.", "DFT refines only the potential's lowest saddle for a stage, unless that fails. "], "molecules": {"Ir(acac)(CO)": {"spin": "singlet", "charges_e": ["Ir +0.11"], "dipole_D": 4.44, "symmetry_number": 1}, "Si2H6": {"spin": "singlet", "reacting_bonds": ["Si–Si 2.33 Å, order 0.95"], "charges_e": ["Si +0.20"], "dipole_D": 0.0, "symmetry_number": 6}, "Ir(SiH3)2(acac)(CO)": {"spin": "singlet", "reacting_bonds": ["Ir–Si 2.32 Å, order 0.94", "Ir–Si 2.32 Å, order 0.95"], "charges_e": ["Ir +0.11"], "dipole_D": 5.02, "symmetry_number": 1}}, "the_parted_bond_in_the_product": "Si–Si 2.85 Å, order 0.24", "reaction_enthalpy_at_298_K_kJ_mol": {"ωB97M-V": -291.9, "PW6B95-D3(BJ)": -282.8, "PBE0-D3(BJ)": -291.0, "r²SCAN-D4": -295.2, "range": "12.4 kJ/mol, 4% of their mean size", "signs": "agree"}, "of_which_zero_point_kJ_mol": 7.8, "reaction_entropy_at_298_K_J_mol_K": -171.5, "ωB97M-V_reaction_free_energy_at_1_bar_kJ_mol": {"100 °C": -227.3, "200 °C": -209.5, "300 °C": -191.7, "400 °C": -174.1}, "paths": [{"whole_spin": "singlet", "tries": 288, "path": "None was found, which doesn't show that the reaction is slow."}], "run_times": ["search over shapes, conformers and spins, with the learned potential OrbMol-v2, 2 runs (8 to 17 atoms): 16 to 68 s each on 4 vCPUs (AMD EPYC, Intel Xeon).", "ωB97X-D3(BJ) relaxations and vibrations, and single points in four functionals, in PySCF (17 atoms): 4,318 s on 8 vCPUs (AMD EPYC).", "ωB97X-D3(BJ) relaxations and vibrations, and single points in four functionals, in PySCF (8 atoms): 60 s on 4 vCPUs (AMD EPYC).", "search over shapes, conformers and spins, with the learned potential OrbMol-v2 (25 atoms): 131 s on 16 vCPUs (AMD EPYC).", "ωB97X-D3(BJ) relaxations and vibrations, and single points in four functionals, in PySCF (25 atoms): 3,486 s on 16 vCPUs (AMD EPYC).", "search for a reaction's path, with the learned potential OrbMol-v2, 2 runs (25 atoms): 917 to 1,723 s each on 16 vCPUs (AMD EPYC).", "ωB97X-D3(BJ) relaxation of a complex, in PySCF (25 atoms): 3,115 s on 16 vCPUs (AMD EPYC)."]}